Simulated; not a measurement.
{"formula": "Sr4N2AtBr", "space_group": "R-3m", "property": "effective masses", "method": {"name": "r²SCAN+rVV10 without spin–orbit coupling or phonons, as the bare bands' conductivity masses, averaged over each edge's carriers at 300 K", "program": "The DFT code and BoltzTraP2 26.3.1"}, "notes": ["A carrier's mass is the harmonic mean over directions.", "The distance to the next band is the least at one k-point, among the states within 0.1 eV of the edge.", "Spin–orbit coupling on its heavy atoms can change the masses markedly.", "Values are capped at 50 mₑ. A heavier mass is only rough, and the interpolation's noise can make it far too light.", "Coordinates of k are in the reciprocal axes of the conventional cell.", "The remaining notes are on the crystal's structure and ground state.", "Nearly all the compounds of At from which the hull is built are copies of like elements' compounds, so a missing competing phase is likelier than usual.", "Spin–orbit coupling, left out unless a result names it, is strong in At. In our r²SCAN tests it raised four astatides' formation energies by 0.2 eV per At atom, lowered KAtF₄'s by as much, and narrowed the astatides' gaps by up to 0.9 eV.", "The gap in r²SCAN+rVV10 is typically 20 to 30% too narrow, by our tests.", "With spin–orbit coupling a gap in r²SCAN+rVV10 is usually too narrow, so it needn't be nearer the real one than the gap without."], "caution": "Some of these results are doubtful; see the notes after them.", "values": {"electron_mass_mₑ": 0.39, "electron_masses_by_direction_mₑ": {"in the ab plane": 0.4, "along c": 0.39}, "electron_density_of_states_mass_mₑ": 0.51, "effective_density_of_conduction_states_at_300_K_per_cm3": 9.2e+18, "conduction_bottom_at": "Γ", "distance_to_the_next_conduction_band_eV": 0.49, "hole_mass_mₑ": 12, "hole_masses_by_direction_mₑ": {"in the ab plane": 8.3, "along c": "over 50"}, "hole_density_of_states_mass_mₑ": 24, "effective_density_of_valence_states_at_300_K_per_cm3": 2.9e+21, "valence_top_at": "zone-boundary point k = (0, 0.5, 1)", "distance_to_the_next_valence_band_eV": 0.0}, "structure": {"cell": {"a": 3.975, "c": 45.403}, "sites": [["Sr", "6c", 0, 0, 0.1163], ["Sr", "6c", 0, 0, 0.3916], ["N", "6c", 0, 0, 0.246], ["At", "3a", 0, 0, 0], ["Br", "3b", 0, 0, 0.5]], "relaxed_in": "r²SCAN+rVV10", "starting_structure": "a guess, made by putting other elements into another crystal's structure, with its cell estimated from like compounds, by learned potentials and a fit to DFT's volumes"}, "ground_state": {"method": "r²SCAN+rVV10", "program": "dft", "energy_above_hull_meV_per_atom": 4, "magnetic_order": "none"}, "notes_on_the_results": {"notes": ["Holes, whose edge lies at the zone-boundary point k = (0, 0.5, 1): 8.30 mₑ in the ab plane and 83 along c, with a harmonic mean of 11.9. Their density-of-states mass, with all bands and valleys, is 24.0 mₑ. At the edge's own wavevector, the next band lies 0.03 eV lower. Among the states within 0.1 eV of the edge, that vertical distance falls to zero.", "With spin–orbit coupling the valence top is at Γ, so the holes' masses may differ from these."], "on_the_method": {"known_error": "We have no test on bands as narrow as its holes', whose masses depend strongly on the functional, and whose real carriers often hop as small polarons."}}, "run_times": {"this_property": ["r²SCAN+rVV10 single point with band energies, 2 runs (8 atoms, 49 k-points): 15 s (bands at 33 k-points) and 33 s (bands at 58 k-points) on 4 vCPUs (Intel Xeon).", "r²SCAN+rVV10 single point with band energies, 4 runs (8 atoms, 49 k-points): from 7 s (bands at 156 k-points) to 16 s (bands at 320 k-points) on 16 vCPUs, summing to 48 s.", "BoltzTraP2, band interpolation and Boltzmann transport (8 atoms, 7 bands, 443 irreducible k-points): 18 s on 4 vCPUs (Intel Xeon).", "Together these used 17 vCPU-minutes."]}}